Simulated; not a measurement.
{"formula": "Sr3BiRhO6", "space_group": "R-3c", "property": "Bader charges", "method": {"name": "r²SCAN, with Bader's analysis of the density", "program": "our DFT code", "known_error": "In our tests on over 100 crystals, our DFT code's and VASP's mean charges of an element differed by 0.01 e in the median, and by about 0.3 e at most, in perchlorates, where our DFT code's match a calculation with all the electrons."}, "notes": ["A Bader charge is not an oxidation state: in a salt it's usually smaller, and in an alloy it also counts how the atoms share the space.", "Our own script averages the atoms' charges, and gives any maximum of the density on a bond between two like atoms of a non-metal or metalloid to those atoms.", "The values leave out spin–orbit coupling.", "The remaining notes are on the crystal's structure and ground state.", "With spin–orbit coupling a gap in r²SCAN is usually too narrow, so it needn't be nearer the real one than the gap without."], "values": {"mean_charges_e": {"Sr": 1.59, "Bi": 1.68, "Rh": 1.22, "O": -1.28}, "mean_basin_volumes_Å3": {"Sr": 16.2, "Bi": 19.4, "Rh": 11.4, "O": 13.6}}, "structure": {"cell": {"a": 9.733, "c": 11.765}, "sites": [["Sr", "18e", 0.3684, 0, 0.25], ["Bi", "6a", 0, 0, 0.25], ["Rh", "6b", 0, 0, 0], ["O", "36f", 0.0241, 0.1824, 0.3946]], "relaxed_in": "r²SCAN", "starting_structure": "a guess, made by putting other elements into another crystal's structure, and relaxing or resizing it with learned potentials"}, "ground_state": {"method": "r²SCAN", "program": "our DFT code", "energy_above_hull_meV_per_atom": 0, "magnetic_order": "none"}, "notes_on_the_results": {"notes": ["The remaining notes are on the crystal's structure and ground state.", "Without spin–orbit coupling, a wide gap in r²SCAN of an oxide of Bi is typically within about 10% of the measured edge of absorption."]}, "run_times": {"this_property": ["Our DFT code, r²SCAN single point with Bader charges (22 atoms, 128 k-points): 31 s on 4 vCPUs (AMD EPYC)."]}}